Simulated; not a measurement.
{"property": "how strain changes a point defect's energies", "host": "zinc-blende GaSb", "formula": "GaSb", "defect": "a vacancy of Sb paired with an interstitial H", "symbol": "v_Sb–H_i", "method": "Plane-wave PAW DFT, in a supercell of 256 sites with one k-point away from Γ, Gaussian smearing of 0.01 eV and no symmetry, at 0 K and without vibrations, dispersion or spin–orbit coupling. Each charge starts from its own lowest site, structure and spin, which a search of many sites, rebonded shapes and random moves had found in r²SCAN and HSE06, without strain and with an older build. HSE06 relaxed the atoms to 0.005 eV/Å without strain, and to 0.01 at each strain of the series. DD-r²SCAN and r²SCAN each moved the atoms again, without strain. Each method has its own lattice and elastic constants, and its cutoff's middle is 510 eV in HSE06, 570 eV in DD-r²SCAN and 570 eV in r²SCAN. DD-r²SCAN is a dielectric-dependent global hybrid on r²SCAN, whose 6.5% of exact exchange is the inverse of r²SCAN's optical permittivity. Each relaxed cell was searched for lower electronic states. A strained one starts from the unstrained structure and magnetic order, so another form may come lower under strain. Dipoles come from the stress less the perfect supercell's, averaged over the defect's own symmetry. Charged formation energies have Kumagai and Oba's correction, with r²SCAN's static permittivity and its slope in the strain. Their dipoles take the band edge's own slope, in place of the program's estimated offset.", "known_error": "Against measurements, and as a share of their mean size, HSE06 missed the volumes of 12 dopants in Si, Ge, GaAs and diamond by 20% on average, the pressure shifts of 16 levels in Si, Ge, GaAs and InP by 19%, and the traceless dipoles of 6 defects in Si and diamond by 26%, with every clear sign right. Most of those levels' shifts are largely the band's own. No other host was checked, and so no oxide or nitride.", "definitions": "Strain and stress are positive in tension. The conventional cell's a lies along x and its b in the plane of x and y, and tensors are listed as xx, yy, zz, yz, xz and xy. The elastic dipole is minus the formation energy's slope in the strain, with the atoms' chemical potentials fixed. The relaxation volume is that energy's slope in the pressure, where 1 Å³ is 6.24 meV/GPa. It's the crystal's change of volume at a fixed number of sites. An atom's listed neighbours are only its nearest, and may leave out bonds that are over about a tenth longer. So these volumes and the series leave out the new site that a vacancy's atom may take elsewhere, which its formation volume and enthalpy would include. A charged defect's values depend on where its electrons go, and have the Fermi level tied to the valence band's top unless they name the conduction band. Where a strain splits either edge, dipoles and slopes take its mean, while the series takes the highest valence state and the lowest conduction one. Under biaxial strain the crystal is a film on the named plane with a free face, and under uniaxial stress a bar along the named direction with free sides, both by linear elasticity. Slopes are for the printed orientation under each equivalent plane or direction. The series takes at each sign the one that lowers the energy most, as if the defect could turn. Each charge is oriented and turned by itself, so the difference of two charges' printed slopes needn't be a level's.", "notes": ["By the search it can also take the charge -1, at which it wasn't strained."], "host_crystal": {"space_group": "F-43m", "a_b_c_Å": {"HSE06": [6.141, 6.141, 6.141], "DD-r²SCAN": [6.122, 6.122, 6.122], "r²SCAN": [6.132, 6.132, 6.132]}, "volume_per_atom_Å3": {"HSE06": 28.94, "DD-r²SCAN": 28.68, "r²SCAN": 28.82}, "bulk_modulus_GPa": {"HSE06": 54, "DD-r²SCAN": 55, "r²SCAN": 54}, "elastic_constants_in_HSE06_GPa": {"C11": 87, "C12": 37, "C44": 44}, "band_gap_eV": {"HSE06": 0.73, "DD-r²SCAN": 0.73, "r²SCAN": 0.42}, "gap_under_pressure_meV_per_GPa": {"HSE06": 152.6, "DD-r²SCAN": 144.9, "r²SCAN": 141.1}, "dipole_to_add_per_unit_charge_for_the_conduction_band_in_HSE06_eV": [8.2, 8.2, 8.2, 0.0, 0.0, 0.0]}, "states": [{"charge": 2, "net_spin_μB": 0, "structure_in_HSE06": {"point_group_within_0.04_Å": "3m", "in_words": "One H has 1 Ga at 1.59 Å, and lies 0.96 Å from a site of Sb, which in the perfect crystal has 4 neighbours at a mean 2.66 Å. The host's other largest moves are Ga by 0.52 Å, Ga by 0.52 Å and Ga by 0.52 Å.", "nearest_atoms_Å": ["H 0.00 0.00 0.00", "Ga -0.92 -0.92 0.92", "Ga -1.29 2.38 -2.38", "Ga 2.38 2.38 1.30", "Ga 2.38 -1.30 -2.38"]}, "Bader_charges_and_volumes_in_HSE06": "H -0.42 e and 17.0 Å³; the perfect host's Ga +0.44 e and 20.6 Å³; the perfect host's Sb -0.44 e and 37.3 Å³", "elastic_dipole_eV": {"HSE06": [6.4, 6.4, 6.4, 0.3, 0.3, -0.3], "DD-r²SCAN": [5.9, 5.9, 5.9, 0.3, 0.3, -0.3], "r²SCAN": [5.7, 5.7, 5.7, 0.3, 0.3, -0.3]}, "relaxation_volume_Å3": {"HSE06": 19.0, "DD-r²SCAN": 17.1, "r²SCAN": 17.0}, "relaxation_volume_with_the_Fermi_level_at_the_conduction_band_Å3": {"HSE06": 67.9, "DD-r²SCAN": 63.5, "r²SCAN": 62.3}, "slopes_of_the_formation_energy": {"meV_per_%_of_biaxial_strain": {"(0 0 1), (0 1 0), (1 0 0)": {"HSE06": -74, "DD-r²SCAN": -68, "r²SCAN": -65}}, "meV_per_%_of_strain_under_uniaxial_stress": {"[1 1 0], [1 0 -1], [0 1 -1]": {"HSE06": -32, "DD-r²SCAN": -30, "r²SCAN": -29}, "[1 -1 0], [0 1 1], [1 0 1]": {"HSE06": -39, "DD-r²SCAN": -36, "r²SCAN": -35}}}}, {"charge": 0, "net_spin_μB": 0, "structure_in_HSE06": {"point_group_within_0.04_Å": "m", "in_words": "One H has 1 Ga at 1.57 Å, and lies 1.13 Å from a site of Sb, which in the perfect crystal has 4 neighbours at a mean 2.66 Å. The host's other largest moves are Ga by 0.75 Å, Ga by 0.75 Å, Ga by 0.48 Å and Sb by 0.40 Å.", "nearest_atoms_Å": ["H 0.00 0.00 0.00", "Ga 0.95 0.82 0.95", "Ga 0.41 -2.37 -1.60", "Ga -1.60 -2.37 0.41", "Ga -2.38 1.04 -2.38", "Sb 2.23 -0.89 -3.37"]}, "Bader_charges_and_volumes_in_HSE06": "H -0.41 e and 12.3 Å³", "elastic_dipole_eV": {"HSE06": [-7.8, -0.3, -7.8, 1.4, 6.6, 1.4], "DD-r²SCAN": [-8.3, -0.5, -8.3, 1.6, 6.4, 1.6], "r²SCAN": [-8.2, -0.7, -8.2, 1.6, 6.2, 1.6]}, "relaxation_volume_Å3": {"HSE06": -15.9, "DD-r²SCAN": -16.7, "r²SCAN": -17.1}, "slopes_of_the_formation_energy": {"meV_per_%_of_biaxial_strain": {"(0 0 1), (1 0 0)": {"HSE06": 15, "DD-r²SCAN": 18, "r²SCAN": 19}, "(0 1 0)": {"HSE06": 155, "DD-r²SCAN": 162, "r²SCAN": 158}}, "meV_per_%_of_strain_under_uniaxial_stress": {"[1 1 0], [0 1 1]": {"HSE06": -7, "DD-r²SCAN": -8, "r²SCAN": -7}, "[1 -1 0], [0 1 -1]": {"HSE06": 21, "DD-r²SCAN": 25, "r²SCAN": 26}, "[1 0 -1]": {"HSE06": 143, "DD-r²SCAN": 145, "r²SCAN": 141}, "[1 0 1]": {"HSE06": 7, "DD-r²SCAN": 13, "r²SCAN": 13}}}}], "levels": [{"transition": "(+2/0)", "above_the_valence_band_eV": {"HSE06": 0.25, "DD-r²SCAN": 0.14, "r²SCAN": 0.01}, "growth_of_its_distance_from_the_valence_band_meV_per_GPa": {"HSE06": -109, "DD-r²SCAN": -105, "r²SCAN": -106}, "growth_of_its_distance_from_the_conduction_band_meV_per_GPa": {"HSE06": 262, "DD-r²SCAN": 250, "r²SCAN": 248}}], "agreement_of_the_methods": "Each of the defect's volumes and slopes has 3 methods. Of the 13 that aren't close to zero, they agree on every sign, and their range is a median 10% of the largest size. They agree on the order of the charges' volumes.", "series_in_HSE06": {"hydrostatic_pressure": {"volume_change_%": [-1.5, 0.0, 1.5], "pressure_GPa": [0.83, 0.0, -0.77], "band_gap_eV": [0.858, 0.734, 0.611], "charge_+2": {"change_in_formation_energy_meV": [90, 0, -96], "the_same_at_the_conduction_band_meV": [338, 0, -342], "mean_distance_from_H_to_its_1_nearest_Ga_Å": [1.594, 1.592, 1.591]}, "charge_0": {"change_in_formation_energy_meV": [-88, 0, 72], "mean_distance_from_H_to_its_1_nearest_Ga_Å": [1.571, 1.572, 1.572]}, "(+2/0)_above_the_valence_band_eV": [0.16, 0.249, 0.333]}, "biaxial_strain_on_(0 0 1)_unless_another_is_named": {"strain_%": [-2.0, -1.0, 0.0, 1.0, 2.0], "stress_GPa": [-2.0, -0.96, 0.0, 0.9, 1.73], "volume_change_per_unit_strain": 1.16, "band_gap_eV": [0.836, 0.788, 0.734, 0.565, 0.399], "rise_of_the_valence_top_beyond_its_mean_slope_meV": [83, 40, 0, 73, 143], "what_spin–orbit_coupling_would_add_to_that_rise_meV": [4, 1, 0, -34, -59], "charge_+2": {"change_in_formation_energy_meV": [261, 140, 0, 64, 101], "the_same_at_the_conduction_band_meV": [465, 248, 0, -275, -570], "mean_distance_from_H_to_its_1_nearest_Ga_Å": [1.596, 1.594, 1.592, 1.591, 1.59]}, "charge_0": {"plane": ["(0 1 0)", "(0 1 0)", null, "(0 0 1)", "(0 0 1)"], "change_in_formation_energy_meV": [-385, -173, 0, 6, -4], "mean_distance_from_H_to_its_1_nearest_Ga_Å": [1.578, 1.573, 1.572, 1.573, 1.574]}, "(+2/0)_above_the_valence_band_eV": [-0.073, 0.093, 0.249, 0.221, 0.197], "notes": ["At -2%, (+2/0) lies in the valence band, so the charge +2 isn't stable in the gap there, though the supercell holds it."]}, "uniaxial_stress_along_[1 1 0]_unless_another_is_named": {"strain_%": [-1.0, 0.0, 1.0], "stress_GPa": [-0.93, 0.0, 0.88], "volume_change_per_unit_strain": 0.56, "band_gap_eV": [0.717, 0.734, 0.654], "rise_of_the_valence_top_beyond_its_mean_slope_meV": [61, 0, 34], "what_spin–orbit_coupling_would_add_to_that_rise_meV": [-27, 0, -6], "charge_+2": {"direction": ["[1 1 0]", null, "[1 -1 0]"], "change_in_formation_energy_meV": [147, 0, 23], "the_same_at_the_conduction_band_meV": [113, 0, -137], "mean_distance_from_H_to_its_1_nearest_Ga_Å": [1.593, 1.592, 1.592]}, "charge_0": {"direction": ["[1 0 -1]", null, "[1 1 0]"], "change_in_formation_energy_meV": [-149, 0, -11], "mean_distance_from_H_to_its_1_nearest_Ga_Å": [1.572, 1.572, 1.573]}, "(+2/0)_above_the_valence_band_eV": [0.101, 0.249, 0.232]}}, "run_times": ["HSE06 relaxation and search for lower states of the perfect supercell, in the DFT code (256 atoms): 140 s on one H200.", "HSE06 relaxation and search for lower states, in the DFT code, 2 runs (256 atoms): 169 to 199 s each on one H100.", "HSE06 relaxations and searches for lower states under strain of the perfect supercell, in the DFT code, 4 runs (256 atoms): 261 to 527 s each on one H200.", "HSE06 relaxations and searches for lower states under strain, in the DFT code, 2 runs (256 atoms): 1,307 to 1,351 s each on one H100.", "HSE06 relaxations and searches for lower states under strain of the perfect supercell, in the DFT code, 2 runs (256 atoms): 306 to 571 s each on one H100.", "DD-r²SCAN relaxation and search for lower states of the perfect supercell, in the DFT code (256 atoms): 174 s on one H200.", "DD-r²SCAN relaxation and search for lower states, in the DFT code, 2 runs (256 atoms): 200 to 213 s each on one H100.", "r²SCAN relaxation and search for lower states of the perfect supercell, in the DFT code (256 atoms): 449 s on 32 vCPUs (AMD EPYC).", "r²SCAN relaxation and search for lower states, in the DFT code, 2 runs (256 atoms): 912 to 968 s each on 32 vCPUs (AMD EPYC 9755)."]}